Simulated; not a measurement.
{"title": "Sn dissolved in Ta₂AlC", "series": ["Guests in Ta₂AlC, between the sites", "Guests in Ta₂AlC, on the Al site", "Guests in Ta₂AlC, on the C site", "Guests in Ta₂AlC, on the Ta site", "Sn in conducting carbides, between the sites", "Sn in conducting carbides, on a metal's site", "Sn in conducting carbides, on a non-metal's site"], "method": "Plane-wave PAW DFT in our DFT code, in a neutral periodic cell of the ideal crystal, of fixed size, at 0 K, with no zero-point energy or spin–orbit coupling. The learned potential PET-OMat-S 1.0 proposed starting structures, and gives none of the values. r²SCAN relaxed them with quicker settings: a 2×2×2 k-mesh, a smearing of 0.2 eV, coarser grids, larger cores for a host's late metals, and plane waves that fade out around 390 eV. r²SCAN's energies are single points at those structures, on a 6×6×5 mesh (interpolated from a coarser one) with that cutoff at 390 eV and a search for lower electronic and magnetic states, and are extrapolated from a smearing of 0.1 eV to none. PBEsol, RPBE and optB86b-vdW gave single points on the coarse mesh, with spin only where r²SCAN has moments and with those structures stretched to each one's own lattice, and take r²SCAN's correction for the mesh. Tantalum has 13 valence electrons.", "definitions": "A solution energy is that of putting one guest atom in the crystal, and is positive where that costs energy. The guest comes from white (β) Sn. A removed host atom joins its own pure element (body-centred cubic Ta; face-centred cubic Al; diamond), so energies for different sites aren't for one equilibrium. A relaxation volume is by how much the defect would swell the crystal at a fixed shape (which the bulk modulus also assumes), from the cell's pressure. The strain energy is roughly what that swelling would take off the solution energy, and hasn't been taken off.", "known_errors": "These solution energies haven't been checked against measurements. In tests, a final mesh 1.6 times as dense moved 9 solution energies by 0.03 eV on average (0.9% of their size, and 0.06 eV at most). Cells of twice the size moved 15 solution energies by 0.05 eV on average (1.4% of their size, and 0.19 eV at most). VASP in our DFT code's place moved 9 solution energies by 0.01 eV on average (0.3% of their size, and 0.03 eV at most).", "host": {"name": "Ta₂AlC", "structure": "layered MAX phase", "space_group": "P6_3/mmc (194)", "r²SCAN lattice constants, Å": [3.076, 3.076, 13.93], "r²SCAN bulk modulus, GPa": 205, "supercell": "128 sites, at least 12.3 Å from their images", "formation energy, eV per atom": {"r²SCAN": -0.62, "PBEsol": -0.58, "RPBE": -0.56, "optB86b-vdW": -0.57}}, "sites": {"on the Ta site": {"solution energy, eV": {"against pure Ta": {"r²SCAN": 4.03, "PBEsol": 4.05, "RPBE": 3.95, "optB86b-vdW": 3.99}}, "agreement": "r²SCAN, PBEsol, RPBE and optB86b-vdW put it from 3.95 to 4.05 eV, a spread of 2% of r²SCAN's value.", "in r²SCAN": {"guest's nearest atoms' distances, Å": {"Al": [2.66, 2.66, 2.66], "C": [2.84, 2.84, 2.85], "Ta": [3.15, 3.15, 3.17, 3.17, 3.18, 3.18]}, "guest's moment, μB": 0.0, "relaxation volume, Å³": 6.1, "those distances in the perfect crystal, Å": {"C": [2.18, 2.18, 2.18]}, "guest's distance from the site, Å": 0.88, "largest move of a host atom, Å": 0.48, "strain energy of the fixed cell, eV": 0.01, "atoms around the guest (x y z from it, Å)": "Al -1.92 -1.12 1.45; Al 1.92 -1.12 1.45; Al 0.00 2.24 1.45; C 1.56 0.89 -2.20; C -1.56 0.89 -2.20; C 0.00 -1.80 -2.21; Ta -1.53 2.60 -0.92; Ta 1.53 2.60 -0.92; Ta -3.03 0.01 -0.93; Ta 3.03 0.01 -0.93; Ta -1.49 -2.65 -0.93; Ta 1.50 -2.65 -0.93; Ta 0.00 -0.02 3.47"}}, "on the Al site": {"solution energy, eV": {"against pure Al": {"r²SCAN": 0.65, "PBEsol": 0.47, "RPBE": 0.69, "optB86b-vdW": 0.6}}, "agreement": "r²SCAN, PBEsol, RPBE and optB86b-vdW put it from 0.47 to 0.69 eV, a spread of 34% of r²SCAN's value.", "in r²SCAN": {"guest's nearest atoms' distances, Å": {"Ta": [2.87, 2.87, 2.87, 2.87, 2.88, 2.88], "Al": [3.15, 3.15, 3.15, 3.15, 3.15, 3.15]}, "guest's moment, μB": 0.0, "relaxation volume, Å³": 4.8, "those distances in the perfect crystal, Å": {"Ta": [2.85, 2.85, 2.85, 2.85, 2.85, 2.85], "Al": [3.08, 3.08, 3.08, 3.08, 3.08, 3.08]}, "guest's distance from the site, Å": 0.0, "largest move of a host atom, Å": 0.08, "strain energy of the fixed cell, eV": 0.01, "atoms around the guest (x y z from it, Å)": "Ta -1.56 0.89 -2.24; Ta 1.56 0.89 2.25; Ta -1.56 0.89 2.25; Ta 1.56 0.89 -2.24; Ta 0.00 -1.81 -2.24; Ta 0.00 -1.81 2.24; Al 3.15 0.00 0.00; Al -3.15 0.00 0.00; Al -1.57 -2.73 0.00; Al 1.57 -2.73 0.00; Al -1.57 2.73 0.00; Al 1.57 2.73 0.00"}}, "on the C site": {"solution energy, eV": {"against pure C": {"r²SCAN": 9.49, "PBEsol": 9.08, "RPBE": 9.06, "optB86b-vdW": 9.0}}, "agreement": "r²SCAN, PBEsol, RPBE and optB86b-vdW put it from 9.00 to 9.49 eV, a spread of 5% of r²SCAN's value.", "in r²SCAN": {"guest's nearest atoms' distances, Å": {"Ta": [2.49, 2.49, 2.5, 2.5, 2.5, 2.5], "C": [3.09, 3.09, 3.1, 3.1, 3.1, 3.1]}, "guest's moment, μB": 0.0, "relaxation volume, Å³": 24.4, "those distances in the perfect crystal, Å": {"Ta": [2.18, 2.18, 2.18, 2.18, 2.18, 2.18]}, "guest's distance from the site, Å": 0.0, "largest move of a host atom, Å": 0.33, "strain energy of the fixed cell, eV": 0.21, "atoms around the guest (x y z from it, Å)": "Ta 0.00 -2.02 -1.46; Ta 0.00 2.02 1.46; Ta -1.75 -1.03 1.46; Ta 1.75 -1.03 1.46; Ta -1.75 1.03 -1.46; Ta 1.75 1.03 -1.46; C -3.09 0.00 0.00; C 3.09 0.00 0.00; C -1.55 -2.68 0.00; C 1.55 -2.68 0.00; C -1.55 2.69 0.00; C 1.55 2.69 0.00"}}, "added, as an interstitial": {"solution energy, eV": {"r²SCAN": 2.86, "PBEsol": 2.61, "RPBE": 2.85, "optB86b-vdW": 2.69}, "agreement": "r²SCAN, PBEsol, RPBE and optB86b-vdW put it from 2.61 to 2.86 eV, a spread of 9% of r²SCAN's value.", "in r²SCAN": {"form": "The guest is on a site of Al, 0.06 Å from its centre. Empty or shared site: Al (3.0 Å from the guest). An atom of Al (3.2 Å from the guest) lies off the sites, 2.41 Å from an atom of Al. An atom of Al (4.1 Å from the guest) lies off the sites, 2.42 Å from an atom of Al.", "guest's nearest atoms' distances, Å": {"Ta": [2.86, 2.86, 2.87, 2.87, 2.92, 2.92], "Al": [3.1, 3.12, 3.14, 3.2, 3.24, 3.31]}, "guest's moment, μB": 0.0, "relaxation volume, Å³": 17.1, "atoms around the guest (x y z from it, Å)": "Ta 0.07 -1.75 2.27; Ta 0.07 -1.75 -2.27; Ta -1.52 0.93 -2.25; Ta -1.52 0.93 2.25; Ta 1.60 0.93 2.26; Ta 1.60 0.93 -2.26; Al -3.09 0.04 0.00; Al 1.60 2.68 0.00; Al -1.53 2.74 0.00; Al 3.19 0.07 0.00; Al -0.20 -3.23 0.00; Al 2.11 -2.55 0.00", "strain energy of the fixed cell, eV": 0.1}}}, "run_times": ["r²SCAN relaxation of the perfect supercell, in our DFT code (128 atoms): 80 s on 16 vCPUs (AMD EPYC).", "r²SCAN single points at the full cutoff, on the fine mesh with a search for lower electronic states, and on the coarse mesh, in our DFT code (128 atoms): 468 s on 32 vCPUs (AMD EPYC).", "single points in PBEsol, RPBE, optB86b-vdW, in our DFT code (128 atoms): 204 s on 8 vCPUs (AMD EPYC).", "relaxations of a reference crystal or molecule in each functional, in our DFT code, 10 runs (1 to 8 atoms): 4 to 49 s each on 8 vCPUs (AMD EPYC, Intel Xeon).", "a search for single sites' forms with the learned potential PET-OMat-S 1.0, which only proposes structures, 3 runs (128 atoms): 118 to 207 s each on 4 vCPUs (AMD EPYC).", "r²SCAN relaxations of one site, in our DFT code, 3 runs (128 atoms): 101 to 235 s each on 8 vCPUs (AMD EPYC 9755, Intel Xeon Platinum 8488C).", "r²SCAN single points at the full cutoff, on the fine mesh with a search for lower electronic states, and on the coarse mesh, in our DFT code, 7 runs (128 to 129 atoms): 30 to 49 s each on one H100.", "single points in PBEsol, RPBE, optB86b-vdW, in our DFT code, 4 runs (128 to 129 atoms): 10 to 30 s each on one H100.", "a search for forms and paths with the learned potential PET-OMat-S 1.0, which only proposes structures, 2 runs (129 atoms): 1,718 to 2,532 s each on 8 vCPUs (Intel Xeon).", "a stretch of the search for the lowest path, which is many r²SCAN relaxations and elastic bands, in our DFT code, 2 runs (129 atoms): 1,129 to 1,485 s each on one H100."]}